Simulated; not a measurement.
{"subject": "Segregation of As to the Σ11 (332)[1-10] symmetric tilt boundary of Mo (bcc)", "series": ["Guests at the Σ11 (332)[1-10] symmetric tilt boundary of Mo (bcc), in which the guest changes", "As at the grain boundaries of Mo (bcc), in which the boundary changes", "As at the Σ11 (332)[1-10] symmetric tilt boundary of bcc metals, in which the host changes"], "method": "Plane-wave PAW r²SCAN, at a cutoff of 450 eV, with no spin–orbit coupling, zero-point energy or entropy. The periodic cell has 152 sites and one guest for every 0.93 nm² of the boundary, 10.3 Å from its images. Its size is fixed, and its second boundary, whose atoms are held, is 13.0 Å away. The learned potential PET-MAD proposed forms at the boundary from 21 starts. r²SCAN relaxed 6 of those forms, mostly the likeliest to be lowest. The perfect crystal, in a cell of 128 sites, was searched likewise. The starts had the guest both on sites and in holes, and an atom that it replaces goes to the perfect crystal. A guest beside a vacancy wasn't tried, and a large one may lie lower there. Relaxations ran to 0.015 eV/Å, looser than the program's default, on 4 k-points with a Gaussian smearing of 0.25 eV. Each energy is a single point on 24 k-points, at a smearing of 0.15 eV, with a search for lower electronic states, extrapolated to no smearing. In those the program solves a few k-points and interpolates to the rest, which isn't its default, and the search's trials take a coarser mesh. The other cells' meshes are about as dense. The other methods are such single points on r²SCAN's lowest structures, scaled to their own volume of Mo: PBEsol (300 eV, lengths × 0.9932) and RPBE (300 eV, lengths × 1.008). Neighbours are an element's atoms up to 1.25 times as far as its nearest. A segregation energy is a form's energy less that of the guest's lowest form in the perfect crystal, so a negative one means that the boundary binds it. Whether the guest would dissolve or precipitate isn't tested.", "known_errors": "In our tests on 14 cases in metals, twice the area moved the lowest segregation energy by 0.04 eV on average (6% of the mean size, and at most 0.20 eV), and the change in the work of separation by 0.05 eV on average (5% of the mean size, and at most 0.39 eV). Harder searches on other potentials found a form over 0.05 eV lower, in the bulk or at the boundary, in none of 40 random cases, and on the faces in 1 of 40.", "lab_check": "This sort missed its lab check, of segregation energies in metals. Differences between guests' enthalpies in one metal were off by 0.43 eV, or 139% of their measured size. The median of three of our higher-energy boundaries stood for a polycrystal. Ours is the lowest site's energy at 0 K, while a measurement is made hot, and averages over many sites.", "clean_boundary": {"method": "r²SCAN", "crystal": "bcc", "sigma": 11, "disorientation_deg": 50.48, "energy_J_m2": 1.934, "excess_volume_A": 0.22, "work_of_separation_J_m2": 4.58, "roomiest_hole_radius_A": 2.0, "roomiest_hole_radius_in_the_bulk_A": 1.76, "repeat_in_coincidence_cells": 1, "found_by": "A search of 5,443 trials on interatomic potentials, ranked by the learned PET-MAD, varied the grains' slide, the boundary's number of atoms and its repeat, at the crystal's composition. r²SCAN relaxed the lowest candidates, and this is the lowest of those that ended soundly, or the simplest that ties with it. Another form lies within 3% of its energy."}, "in_the_perfect_crystal": [{"form": "in place of Mo", "r²SCAN": {"site_without_the_guest": {"neighbours": "14 Mo at a mean 2.91 Å", "Voronoi_volume_A3": 15.6}, "guest_to_neighbours_A": {"Mo": [2.75, 2.75, 2.75, 2.75, 2.75, 2.75, 2.75, 2.75, 3.14, 3.14, 3.14, 3.14, 3.14, 3.14]}, "guest_Voronoi_volume_A3": 15.9, "largest_move_of_the_host_A": 0.02, "guest_Bader_charge_e": -0.84}}], "at_the_boundary": [{"form": "in place of Mo, 0.7 Å from the plane", "such_places_per_nm2": 8.59, "r²SCAN": {"site_without_the_guest": {"neighbours": "12 Mo at a mean 2.84 Å", "Voronoi_volume_A3": 15.6}, "guest_to_neighbours_A": {"Mo": [2.52, 2.59, 2.62, 2.72, 2.73, 2.81, 2.94, 2.94, 2.97, 2.99, 3.0]}, "guest_Voronoi_volume_A3": 15.7, "largest_move_of_the_host_A": 0.05, "guest_Bader_charge_e": -0.94, "segregation_energy_eV": -0.98}}, {"form": "in place of Mo, 1.9 Å from the plane", "such_places_per_nm2": 8.59, "r²SCAN": {"site_without_the_guest": {"neighbours": "12 Mo at a mean 2.83 Å", "Voronoi_volume_A3": 15.5}, "guest_to_neighbours_A": {"Mo": [2.52, 2.6, 2.61, 2.73, 2.73, 2.77, 2.92, 2.92, 2.99, 3.06, 3.07]}, "guest_Voronoi_volume_A3": 15.8, "largest_move_of_the_host_A": 0.53, "guest_Bader_charge_e": -0.91, "segregation_energy_eV": -0.86}}, {"form": "in place of Mo, 1.0 Å from the plane (the roomiest site)", "such_places_per_nm2": 8.59, "r²SCAN": {"site_without_the_guest": {"neighbours": "13 Mo at a mean 2.99 Å", "Voronoi_volume_A3": 17.8}, "guest_to_neighbours_A": {"Mo": [2.68, 2.68, 2.72, 2.72, 2.74, 2.87, 2.96, 2.96, 3.03, 3.25, 3.25, 3.27]}, "guest_Voronoi_volume_A3": 17.6, "largest_move_of_the_host_A": 0.12, "guest_Bader_charge_e": -0.81, "segregation_energy_eV": -0.52}}, {"form": "in place of Mo, 3.1 Å from the plane (the tightest site)", "such_places_per_nm2": 8.59, "r²SCAN": {"site_without_the_guest": {"neighbours": "12 Mo at a mean 2.85 Å", "Voronoi_volume_A3": 15.3}, "guest_to_neighbours_A": {"Mo": [2.55, 2.6, 2.6, 2.63, 2.74, 2.74, 2.84, 2.85, 2.93, 2.94, 3.16]}, "guest_Voronoi_volume_A3": 15.2, "largest_move_of_the_host_A": 0.61, "guest_Bader_charge_e": -0.89, "segregation_energy_eV": -0.49}}, {"form": "in place of Mo, 2.5 Å from the plane", "such_places_per_nm2": 8.59, "r²SCAN": {"site_without_the_guest": {"neighbours": "13 Mo at a mean 2.91 Å", "Voronoi_volume_A3": 16.5}, "guest_to_neighbours_A": {"Mo": [2.71, 2.71, 2.76, 2.76, 2.77, 2.78, 2.86, 2.87, 3.1, 3.13, 3.24, 3.24]}, "guest_Voronoi_volume_A3": 17.4, "largest_move_of_the_host_A": 0.65, "guest_Bader_charge_e": -0.8, "segregation_energy_eV": -0.41}}, {"form": "interstitial, 0.7 Å from the plane", "such_places_per_nm2": 8.59, "r²SCAN": {"nearest_site_of_the_clean_cell_A": 1.76, "guest_to_neighbours_A": {"Mo": [2.36, 2.37, 2.46, 2.66, 2.66, 2.67, 2.67, 2.8, 2.81]}, "guest_Voronoi_volume_A3": 13.8, "largest_move_of_the_host_A": 0.65, "guest_Bader_charge_e": -0.93, "segregation_energy_eV": -0.38}}], "lowest_form": {"segregation_energy_eV": {"r²SCAN": -0.98, "PBEsol": -0.76, "RPBE": -0.81}, "agreement": "The methods agree on the sign. In r²SCAN, PBEsol and RPBE the boundary binds the guest. They span 0.22 eV, or 22% of the largest."}, "cohesion": {"method": "The cell is parted at the weakest cut that was found for the clean boundary (others may be as weak) by 13 Å of vacuum, with a dipole correction, and relaxed. The change in the work of separation is the guest's energy on the faces less that in its lowest form at the boundary (Rice and Wang's measure), so a positive one strengthens it and a negative one embrittles it. This is ideal brittle parting, with no plasticity, and it matters only as far as the guest gathers there. r²SCAN relaxed 3 of the potential's forms on the faces. Some places that would also draw an added Mo atom out of the perfect crystal aren't counted for an added guest.", "lab_check": "This sort passed its lab check, of the sign of a guest's effect on cohesion in metals. Most of those measurements are loose, and the size of the change is unchecked.", "with_the_guest_in_its_lowest_form_on_or_just_under_either_face": {"form": "in place of Mo, in the outermost plane of a face", "r²SCAN": {"site_without_the_guest": {"neighbours": "7 Mo at a mean 2.78 Å"}, "guest_to_neighbours_A": {"Mo": [2.62, 2.72, 2.72, 2.75, 2.99, 2.99, 3.0]}, "largest_move_of_the_host_A": 0.08, "guest_Bader_charge_e": -0.81, "change_in_work_function_eV": 0.12, "segregation_energy_eV": -2.97}, "change_in_work_of_separation_eV_per_guest": {"r²SCAN": -2.0, "PBEsol": -2.01, "RPBE": -1.97}, "at_this_coverage": {"r²SCAN": {"J_m2": -0.34, "percent_of_the_clean_work": -7.5}}, "agreement": "The methods agree on the sign. In r²SCAN, PBEsol and RPBE it lowers the work of separation of the boundary. They span 0.04 eV, or 2% of the largest."}, "with_the_guest_left_where_that_cut_finds_it": "the same form"}, "structure": {"about": "The lowest form at the boundary, relaxed in r²SCAN, in Å, from the guest outwards. The boundary is normal to z.", "cell": [[8.912, 5.225, 0.0], [-8.912, 5.225, 0.0], [0.0, 0.0, 25.967]], "atoms": "As 0.00 0.00 0.00; Mo -0.01 0.32 2.50; Mo 0.00 0.61 -2.52; Mo -0.01 -2.30 -1.26; Mo 2.25 1.51 -0.31; Mo -2.26 1.51 -0.31; Mo -0.01 -2.50 1.28; Mo 2.20 -0.82 -1.77; Mo -2.21 -0.82 -1.77; Mo -0.01 2.68 1.28; Mo 2.26 -1.11 1.62; Mo -2.27 -1.11 1.61; Mo 0.00 2.99 -1.21; Mo 2.22 1.76 3.08; Mo -2.24 1.76 3.08; Mo 0.00 -1.78 -3.86; Mo -0.01 -2.01 3.80; Mo 2.24 -3.70 -0.33; Mo 2.23 2.02 -3.13; Mo -2.25 -3.70 -0.34; Mo -2.23 2.02 -3.13; Mo 4.46 0.11 0.01; Mo -4.47 0.11 0.01; Mo -0.01 3.20 3.78; Mo 2.21 -0.61 4.43; Mo -2.23 -0.61 4.43; Mo 2.22 -0.35 -4.48; Mo 2.23 -3.21 -3.14; Mo -2.23 -0.36 -4.48; Mo -2.24 -3.21 -3.14; Mo 0.00 -5.10 -0.01; Mo 4.46 0.33 2.53; Mo 4.46 -2.26 -1.22; Mo 4.45 0.60 -2.50; Mo 2.21 -3.46 3.09; Mo -4.46 -2.26 -1.22; Mo -2.23 -3.46 3.09; Mo -4.46 0.60 -2.50; Mo -4.48 0.33 2.53; Mo 0.00 3.44 -3.84; Mo -0.01 0.83 5.14; Mo 4.44 -2.52 1.30; Mo 0.00 -4.64 -2.52; Mo 0.00 1.07 -5.17; Mo -4.46 -2.52 1.30; Mo -0.01 -4.90 2.51; Mo 4.44 -1.77 -3.83; Mo -4.45 -1.78 -3.83; Mo 4.45 -2.02 3.80; Mo -4.46 -2.01 3.80; Mo 2.22 2.25 5.78; Mo -2.24 2.25 5.79; Mo 0.00 -4.16 -5.17; Mo -0.01 -1.30 -6.52; Mo -0.01 -1.55 6.47; Mo 2.22 2.50 -5.84; Mo -2.24 2.50 -5.84; Mo -0.01 -4.40 5.13; Mo 2.22 -2.72 -5.84; Mo -2.24 -2.73 -5.84; Mo 4.45 0.83 5.14; Mo -4.46 0.83 5.14; Mo 2.22 -2.98 5.78; Mo -2.23 -2.98 5.78; Mo 4.45 1.07 -5.17; Mo -4.46 1.07 -5.17; Mo 6.68 -0.83 -1.81; Mo 6.69 -1.12 1.60; Mo -6.68 -0.83 -1.81; Mo -6.70 -1.12 1.59; Mo -0.01 3.68 6.46; Mo 2.22 -0.12 7.14; Mo -2.24 -0.12 7.14; Mo 2.22 0.13 -7.19; Mo -2.23 0.13 -7.19; Mo -0.01 3.92 -6.51; Mo -0.01 1.30 7.81; Mo 4.45 -1.30 -6.51; Mo -4.46 -1.30 -6.51; Mo 4.45 -1.55 6.47; Mo -0.01 1.55 -7.85; Mo -4.46 -1.55 6.47; Mo 6.68 -0.61 4.43; Mo -6.70 -0.61 4.43; Mo 6.68 -0.35 -4.49; Mo -6.69 -0.35 -4.50; Mo -0.01 -3.68 -7.84; Mo -0.01 -3.92 7.81; Mo 4.45 1.31 7.81; Mo -4.46 1.31 7.81; Mo 2.22 -2.24 -8.55; Mo 2.22 -2.49 8.49; Mo -2.24 -2.24 -8.55; Mo -2.24 -2.49 8.49; Mo 4.45 1.55 -7.84; Mo -4.46 1.55 -7.84; Mo 2.22 2.74 8.49; Mo -2.24 2.74 8.49; Mo -0.01 -1.07 9.14; Mo -0.01 -0.84 -9.19; Mo 2.22 2.98 -8.55; Mo -2.24 2.98 -8.55; Mo 6.68 -0.12 7.14; Mo -6.69 -0.12 7.14; Mo 6.68 0.13 -7.19; Mo -6.69 0.13 -7.19; Mo -0.01 4.16 9.14; Mo 2.22 0.37 9.84; Mo -2.24 0.36 9.84; Mo 2.22 0.61 -9.89; Mo -2.24 0.61 -9.89; Mo -0.01 4.39 -9.19; Mo 4.45 -1.07 9.14; Mo -4.47 -1.07 9.14; Mo 4.45 -0.83 -9.18; Mo -4.46 -0.83 -9.19; Mo -0.01 1.78 10.48; Mo -0.01 2.04 -10.47; Mo -0.01 -3.19 -10.47; Mo -0.01 -3.45 10.48; Mo 4.45 1.78 10.48; Mo -4.46 1.78 10.48; Mo 4.45 2.04 -10.47; Mo -4.46 2.04 -10.47; Mo 2.22 -2.00 11.17; Mo -2.24 -2.00 11.18; Mo -0.01 -0.32 -11.68; Mo 2.22 -1.74 -11.38; Mo -2.24 -1.74 -11.38; Mo -0.01 -0.57 11.76; Mo 2.22 3.22 11.18; Mo -2.24 3.22 11.18; Mo 6.68 0.37 9.84; Mo -6.69 0.37 9.84; Mo 6.68 0.61 -9.88; Mo -6.69 0.61 -9.88; Mo 2.22 3.49 -11.38; Mo -2.24 3.49 -11.38; Mo 4.45 -0.32 -11.68; Mo -4.46 -0.32 -11.68; Mo 4.45 -0.57 11.76; Mo -4.46 -0.57 11.76; Mo -0.01 4.65 11.76; Mo -0.01 4.90 -11.68; Mo 2.22 0.88 12.67; Mo -2.24 0.88 12.67; Mo -0.01 2.29 12.98; Mo -0.01 -2.94 12.98; Mo 4.45 2.29 12.98; Mo -4.46 2.29 12.98; Mo 6.68 0.88 12.67; Mo -6.69 0.88 12.67"}, "run_times": ["relaxations with the learned potential PET-MAD, which propose the guest's sites, 3 runs (128 to 152 atoms): 98 to 139 s each on 16 vCPUs (AMD EPYC).", "r²SCAN relaxation, 16 runs (128 to 153 atoms): 177 to 956 s each on 8 vCPUs (AMD EPYC, AMD EPYC 9755, Intel Xeon).", "r²SCAN single point, with a search for lower electronic states, in the DFT code, 9 runs (128 to 153 atoms): 340 to 2,324 s each on 16 vCPUs (AMD EPYC, Intel Xeon).", "PBEsol stresses of the perfect crystal, for its lattice, in the DFT code (1 atoms): 5 s on 16 vCPUs (AMD EPYC).", "PBEsol single point, with a search for lower electronic states, in the DFT code, 2 runs (128 atoms): 144 to 219 s each on 16 vCPUs (AMD EPYC).", "RPBE stresses of the perfect crystal, for its lattice, in the DFT code (1 atoms): 4 s on 16 vCPUs (AMD EPYC).", "RPBE single point, with a search for lower electronic states, in the DFT code, 2 runs (128 atoms): 100 to 532 s each on 16 vCPUs (AMD EPYC, Intel Xeon).", "PBEsol single point, with a search for lower electronic states, in the DFT code, 2 runs (152 atoms): 22 to 32 s each on one H100.", "PBEsol single point, with a search for lower electronic states, in the DFT code, 2 runs (152 atoms): 20 to 30 s each on one H200.", "RPBE single point, with a search for lower electronic states, in the DFT code, 2 runs (152 atoms): 31 to 35 s each on one H100.", "RPBE single point, with a search for lower electronic states, in the DFT code, 2 runs (152 atoms): 21 to 26 s each on one H200.", "r²SCAN relaxation (152 atoms): 21 s on one H200.", "r²SCAN relaxation, 3 runs (152 to 153 atoms): 404 to 563 s each on 16 vCPUs (AMD EPYC, Intel Xeon).", "r²SCAN relaxation, 2 runs (152 atoms): 17 to 22 s each on one H100.", "r²SCAN single point, with a search for lower electronic states, in the DFT code (152 atoms): 59 s on one H200.", "r²SCAN single point, with a search for lower electronic states, in the DFT code (152 atoms): 74 s on one H100."]}